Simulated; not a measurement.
{"material": "amorphous Si₆₀Y₄₀ oxynitride with 14% N", "family": "silicate, aluminate and oxynitride glasses", "design": {"Al": 0, "Mg": 0, "Sr": 0, "La": 0, "Y": 40, "Sc": 0, "Ta": 0, "Ti": 0, "nitrogen": 14}, "nominal_atomic_percent": {"Si": 22.37, "Y": 14.91, "O": 53.94, "N": 8.78}, "method": "One small cell of this glass, which a learned potential quenched from the melt. r²SCAN in the DFT code relaxed the atoms without spin, in a cell whose volume the potential had set, and HSE06 was run on the result. A gap lies between a cell's highest filled and lowest empty levels at Γ, so tail and defect states count. The formation energy is from the elements' crystals and O₂ and N₂ molecules, with no correction. The quench is many orders of magnitude faster than any real melt's, and the glass has no hydrogen or pores, so a deposited film may be denser or lighter. This composition may crystallise, unmix or lose nitrogen when it is really melted.", "check_against_measurements": "None of these values has been checked against measurements.", "atoms_in_the_cell": {"N": 7, "O": 42, "Si": 18, "Y": 11}, "shows_crystalline_order": false, "formation_energy_ev_per_atom": -2.949, "r2scan_gap_ev": 3.95, "hse06_gap_ev": 4.894, "relaxation": {"converged": true, "steps": 8, "energy_change_ev": -0.131, "largest_force_left_ev_per_angstrom": 0.054}, "structure_from_the_learned_potential": {"cubic_cell_side_angstrom": 10.154, "positions_angstrom": {"N": [[0.502, 8.259, 1.258], [1.397, 8.958, 5.984], [9.812, 10.023, 3.577], [5.119, 9.297, 8.395], [2.544, 6.161, 5.109], [6.749, 0.999, 9.906], [1.971, 8.526, 3.608]], "O": [[3.676, 2.46, 2.149], [7.675, 9.5, 6.005], [6.153, 3.955, 4.335], [1.931, 1.046, 4.408], [8.18, 5.156, 2.59], [8.458, 7.756, 2.869], [4.055, 1.064, 9.851], [3.837, 3.18, 5.684], [9.083, 2.749, 3.618], [7.201, 4.584, 6.79], [5.396, 1.071, 5.083], [7.61, 2.832, 1.479], [6.461, 8.501, 0.433], [1.892, 7.593, 9.203], [7.494, 6.333, 4.839], [3.471, 5.091, 7.715], [5.47, 1.928, 7.676], [1.685, 3.867, 4.058], [0.795, 3.39, 8.404], [4.22, 8.639, 4.774], [7.538, 3.648, 9.168], [6.082, 0.142, 2.406], [5.178, 5.909, 5.848], [3.498, 8.155, 1.475], [10.111, 6.099, 4.098], [10.107, 6.007, 9.46], [9.607, 1.513, 6.107], [10.145, 3.695, 1.502], [9.34, 1.832, 9.802], [4.899, 6.022, 2.578], [3.258, 1.005, 6.833], [4.775, 6.649, 10.011], [4.11, 3.695, 9.904], [1.085, 0.754, 8.393], [2.245, 0.206, 1.815], [9.516, 8.497, 8.846], [2.73, 5.605, 1.292], [3.553, 7.596, 6.846], [6.374, 6.951, 8.165], [1.873, 2.36, 0.296], [0.485, 4.65, 6.226], [8.463, 9.901, 1.355]], "Si": [[8.583, 6.338, 3.59], [1.085, 9.75, 4.451], [3.542, 2.394, 0.509], [0.338, 7.618, 9.756], [4.542, 1.824, 6.256], [5.687, 7.914, 9.298], [0.711, 2.027, 9.308], [6.57, 5.063, 5.386], [2.026, 8.753, 1.927], [9.395, 8.962, 2.289], [7.806, 2.342, 10.099], [4.017, 6.588, 1.379], [8.76, 3.666, 2.307], [2.683, 7.989, 5.101], [3.621, 6.016, 6.426], [5.389, 0.774, 8.899], [6.883, 9.961, 1.042], [1.108, 5.209, 4.825]], "Y": [[5.898, 8.308, 6.268], [1.485, 2.432, 6.193], [9.152, 4.701, 7.913], [5.623, 4.722, 8.57], [9.571, 9.698, 7.105], [1.082, 2.107, 2.588], [2.722, 9.34, 8.033], [7.954, 1.123, 4.61], [4.143, 0.208, 3.329], [2.094, 5.137, 9.492], [4.075, 4.261, 3.585]]}}, "structure_relaxed_by_dft": {"cubic_cell_side_angstrom": 10.154, "positions_angstrom": {"N": [[0.475, 8.245, 1.264], [1.397, 8.967, 5.984], [9.823, 10.038, 3.561], [5.132, 9.297, 8.395], [2.551, 6.185, 5.104], [6.761, 0.983, 9.903], [2.025, 8.595, 3.601]], "O": [[3.666, 2.472, 2.135], [7.708, 9.5, 6.016], [6.149, 3.979, 4.32], [1.933, 1.065, 4.409], [8.176, 5.155, 2.583], [8.445, 7.764, 2.906], [4.059, 1.067, 9.838], [3.855, 3.177, 5.69], [9.12, 2.77, 3.596], [7.18, 4.563, 6.791], [5.393, 1.034, 5.116], [7.64, 2.832, 1.472], [6.479, 8.479, 0.417], [1.865, 7.577, 9.223], [7.55, 6.297, 4.874], [3.476, 5.11, 7.728], [5.48, 1.918, 7.67], [1.701, 3.876, 4.078], [0.787, 3.359, 8.374], [4.228, 8.635, 4.807], [7.546, 3.622, 9.153], [6.018, 0.12, 2.35], [5.179, 5.909, 5.853], [3.467, 8.163, 1.468], [10.132, 6.102, 4.073], [10.096, 5.979, 9.456], [9.636, 1.485, 6.111], [0.006, 3.722, 1.478], [9.352, 1.805, 9.812], [4.903, 6.067, 2.585], [3.243, 1.018, 6.853], [4.747, 6.659, 10.012], [4.115, 3.69, 9.905], [1.076, 0.708, 8.432], [2.22, 0.22, 1.765], [9.448, 8.442, 8.868], [2.733, 5.607, 1.317], [3.553, 7.608, 6.863], [6.364, 6.942, 8.168], [1.867, 2.381, 0.275], [0.479, 4.673, 6.213], [8.444, 9.885, 1.367]], "Si": [[8.593, 6.327, 3.591], [1.093, 9.769, 4.449], [3.53, 2.387, 0.5], [0.309, 7.598, 9.763], [4.534, 1.81, 6.258], [5.681, 7.899, 9.297], [0.711, 2.012, 9.291], [6.563, 5.067, 5.384], [1.996, 8.77, 1.908], [9.385, 8.955, 2.3], [7.817, 2.328, 10.101], [4.005, 6.607, 1.393], [8.784, 3.682, 2.292], [2.681, 8.008, 5.109], [3.626, 6.041, 6.44], [5.4, 0.779, 8.892], [6.872, 9.939, 1.035], [1.118, 5.225, 4.82]], "Y": [[5.906, 8.364, 6.265], [1.515, 2.459, 6.16], [9.151, 4.689, 7.897], [5.614, 4.701, 8.559], [9.57, 9.673, 7.144], [1.062, 2.126, 2.584], [2.721, 9.341, 8.043], [8.028, 1.128, 4.648], [4.099, 0.172, 3.326], [2.073, 5.142, 9.527], [4.083, 4.286, 3.552]]}}, "run_times": ["a learned potential's quench at 7 K/ps in LAMMPS, 4 melts to a run, 4 runs (397 to 402 atoms): 3,592 to 3,657 s each on 4 vCPUs (AMD EPYC).", "a learned potential's quench of 6 small cells in LAMMPS (78 atoms): 221 s on 4 vCPUs (AMD EPYC).", "r²SCAN relaxation, 6 runs (78 to 83 atoms): 23 to 76 s each on 16 vCPUs (Intel Xeon).", "r²SCAN single point, 6 runs (78 to 83 atoms): 7 to 12 s each on 16 vCPUs (Intel Xeon).", "HSE06 single point, 6 runs (78 to 83 atoms): 23 to 34 s each on 16 vCPUs (Intel Xeon)."]}